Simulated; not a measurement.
{"property": "ideal tensile strength", "host": "Ru", "host_structure": "fcc", "load": "tension along [1 1 0]", "series": ["Ideal strengths of fcc Ru", "The ideal strength of fcc crystals in tension along [1 1 0]"], "definition": "The crystal is stretched along [1 1 0], which is z, with its atoms and the other five stresses relaxed. The x axis is along [0 0 1]. The ideal strength is the first peak of the true stress against the engineering strain, along a path that keeps the cell's periodicity and the symmetry that the load leaves. It is an upper bound for a crystal with no defects, and real ones usually fail far below it.", "method": "r²SCAN, PBEsol and RPBE each relaxed the crystal and followed its own path, in VASP 6.6.1 (a patched build), in a cell of 1 atom with 19,683 k-points and Methfessel–Paxton smearing of 0.16 eV. All values are from plane waves to 600 eV and the PAW dataset Ru_sv_GW. Stresses were corrected for the basis's Pulay stress. An optimiser of ours relaxed whatever the load's symmetry leaves free, until what was left should change the stress by about 1% or 0.02 GPa, though a point, even the peak, can be some 6% high where the crystal is about to give way. The highest point was then nudged, within that symmetry, and relaxed again more tightly. A fall of under 2% or 0.12 GPa isn't counted as a peak. The peak is the highest calculated point, so its strain can be off by half a step, and its stress can be about 2% low. The runs had no spin, and at the highest stress a start from parallel moments found no lower state. r²SCAN's path was tested near its highest stress, and further back if it was unstable there. The test took the phonons by finite displacements (Phonopy), at the 32 wavevectors of a supercell of 32 atoms with 250 k-points, and long waves in every direction from the elastic constants under that stress. It misses instabilities at other wavevectors, and any that has healed by that strain. Wavevectors are in the conventional cell's reciprocal vectors. There is no spin–orbit coupling, zero-point motion or temperature.", "known_errors": "On the cases calculated so far, the main method missed its check against published measurements, most of them taken from abstracts or at second hand: the limit in tension should be at least the strength of the best whiskers, nanowires and sheets, and was 2.4 times that at the median of 31 axes. But it was over 10% below in 5, mostly fcc metals along [1 1 0], whose measurements are themselves doubtful. Over all, the order was right in 84% of the pairs whose measurements differ by over 30%. In a sample of cases, a finer k-mesh with less smearing moved most peaks by under 1%, but several metals' by up to 7%. Where a curve pauses, the mesh can also decide whether that pause counts as the first peak, and so change the value severalfold. Single points in a second code, our DFT code, on the same structures gave most peak stresses within 2%, and all over 1 GPa within 6%. A metal's first slope is less certain than its peak. ", "peak_stress_GPa": {"r2SCAN": 39.9, "PBEsol": 40.9, "RPBE": 35.1}, "agreement": "The methods span 5.8 GPa, or 15% of their mean size.", "strain_at_the_peak_percent": {"r2SCAN": 15.0, "PBEsol": 15.0, "RPBE": 15.0}, "how_the_path_ends": {"r2SCAN, PBEsol and RPBE": "The stress passes through a smooth peak."}, "earlier_instability": "In r²SCAN the path becomes unstable at about 4.8% strain and 20.3 GPa, which is 51% of its highest stress, by a soft phonon at q = (1, 0, 0). Beyond that the crystal would leave this path. It may fail there, or turn into a less symmetric form that carries more, which wasn't followed.", "peak_stress_over_modulus_under_this_load_r2SCAN": 0.078, "unstrained_crystal": {"space_group": "Fm-3m (225)", "conventional_cell_to_which_the_indices_refer": {"r2SCAN": {"a_ang": 3.785}, "PBEsol": {"a_ang": 3.769}, "RPBE": {"a_ang": 3.829}}, "modulus_under_this_load_from_the_elastic_constants_r2SCAN_GPa": 509, "the_same_from_a_parabola_through_the_path's_first_three_points_r2SCAN_GPa": 508, "structure_r2SCAN": {"cell_ang": [[1.892, -1.338, 1.338], [1.892, 1.338, 1.338], [0.0, 0.0, 2.676]], "atoms_ang": ["Ru 0.000 0.000 0.000"]}}, "path_r2SCAN": {"columns": ["strain_percent", "stress_GPa", "energy_meV_per_atom", "volume_change_percent", "strain_along_x_percent", "strain_along_y_percent", "the_Ru–Ru_bond_that_stretches_most_ang"], "rows": ["0.0 | 0.0 | 0.0 | 0.0 | 0.0 | 0.0 | 2.676", "1.0 | 4.88 | 2.0 | 0.5 | -0.5 | 0.0 | 2.703", "2.5 | 11.4 | 12.3 | 1.3 | -1.2 | 0.0 | 2.743", "5.0 | 21.0 | 46.1 | 2.6 | -2.3 | 0.0 | 2.81", "7.5 | 28.8 | 97.5 | 3.9 | -3.2 | -0.1 | 2.877", "10.0 | 34.5 | 162.1 | 5.1 | -4.2 | -0.2 | 2.944", "12.5 | 38.4 | 235.5 | 6.3 | -5.2 | -0.4 | 3.011", "15.0 | 39.9 | 313.2 | 7.1 | -6.4 | -0.5 | 3.078", "17.5 | 38.5 | 390.3 | 7.6 | -7.9 | -0.5 | 3.145"]}, "tests_of_stability_r2SCAN": {"columns": ["strain_percent", "lowest_phonon", "stiffness_of_the_softest_long_wave_GPa"], "rows": ["2.5 | 2.06 THz at q = (1, 0, 0) | 118.2", "5.0 | 0.60i THz at q = (1, 0, 0) | 112.9", "7.5 | 2.46i THz at q = (1, 0, 0) | 108.8", "12.5 | 4.01i THz at q = (1, 0, 0) | 48.0"]}, "path_PBEsol_strain_percent_and_stress_GPa": "0.0 0.0; 1.0 5.0; 2.5 11.7; 5.0 21.6; 7.5 29.7; 10.0 35.5; 12.5 39.4; 15.0 40.9; 16.2 40.8; 17.5 39.2", "path_RPBE_strain_percent_and_stress_GPa": "0.0 0.01; 1.0 4.38; 2.5 10.2; 5.0 18.7; 7.5 25.6; 10.0 30.6; 12.5 33.9; 15.0 35.1; 16.2 35.0; 17.5 33.7", "at_the_highest_stress_r2SCAN": {"space_group": "Immm (71)", "stresses_xx_yy_zz_yz_xz_xy_GPa_tension_positive": [0.0, 0.0, 39.9, 0.0, 0.0, 0.0], "bonds_in_the_cell_with_their_lengths_unstrained_and_here_ang": ["1 Ru–Ru: 2.68 to 3.08", "4 Ru–Ru: 2.68 to 2.70", "1 Ru–Ru: 2.68 to 2.66"], "structure": {"cell_ang": [[1.771, -1.332, 1.539], [1.771, 1.332, 1.539], [0.0, 0.0, 3.078]], "atoms_ang": ["Ru 0.000 0.000 0.000"]}}, "run_times": ["r²SCAN relaxation of the crystal, in VASP (1 atoms): 188 s on 16 vCPUs (AMD EPYC).", "r²SCAN relaxations along the path, in VASP (1 atoms): 842 s on 16 vCPUs (AMD EPYC).", "r²SCAN single point at the peak, and a trial of moments, in VASP (1 atoms): 2,638 s on 16 vCPUs (AMD EPYC).", "r²SCAN phonons and stiffness of the unstrained crystal, in VASP (32 atoms): 2,394 s on 32 vCPUs (AMD EPYC).", "r²SCAN phonons and stiffness of the strained crystal, in VASP, 4 runs (32 atoms): 4,817 to 6,236 s each on 32 vCPUs (AMD EPYC, Intel Xeon).", "PBEsol relaxation of the crystal, in VASP (1 atoms): 27 s on 16 vCPUs (AMD EPYC).", "PBEsol relaxations along the path, in VASP (1 atoms): 520 s on 16 vCPUs (AMD EPYC).", "RPBE relaxation of the crystal, in VASP (1 atoms): 34 s on 16 vCPUs (AMD EPYC).", "RPBE relaxations along the path, in VASP (1 atoms): 536 s on 16 vCPUs (Intel Xeon)."]}